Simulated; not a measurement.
{"series": "Adsorption of the compounds MF3 on β-Si₃N₄(0001) with 6.0 F and 6.0 NH per nm²", "what_changes": "the central atom M", "about": "These values are gathered from the members' own records, and the series may have further members that aren't given here. A pair of members is compared in the methods that have both. The methods disagree on it if two put it in opposite orders, each by more than any stated margin, and it's otherwise too close to tell if one is within that margin. Signs are counted likewise. A percentage is null where the mean size is within the margin. Agreement between methods doesn't show that they're right.", "quantities": [{"quantity": "adsorption energy, in eV", "methods_and_checks": ["Plane-wave PAW DFT, with one adsorbate in a periodic slab's cell. A learned potential proposed the poses, r²SCAN+rVV10 relaxed the best, and the other functionals took its lowest structure, which they relaxed again on metals and left as it was elsewhere, so another form may be lower in them. Each value is for the lowest structure found in which the adsorbate stays whole, counted from the clean slab and the free adsorbate, and is negative for binding. A member that reacted in every start, or in effect in its lowest structure, is missing. Reactions weren't searched for and no barrier was calculated, so a member with no remark on a lower product may be only metastable too. Members can also differ in their cell, as each one's coverage shows, and unlike surfaces in their slab's thickness and in how fully they're ended."], "members": [{"member": "BF3", "note": "0.7 per nm²; no bond to the surface; its class is unchecked against measurements", "r²SCAN+rVV10": -0.39, "rev-vdW-DF2": -0.26, "RPBE-D3": -0.22, "HSE06-D3": -0.28, "ωB97M-V": -0.35}, {"member": "NF3", "note": "0.7 per nm²; no bond to the surface; its class is unchecked against measurements", "r²SCAN+rVV10": -0.28, "rev-vdW-DF2": -0.18, "RPBE-D3": -0.13, "HSE06-D3": -0.17, "ωB97M-V": -0.26}, {"member": "ClF3", "note": "0.7 per nm²; hydrogen-bonded; its class is unchecked against measurements", "r²SCAN+rVV10": -0.41, "rev-vdW-DF2": -0.32, "RPBE-D3": -0.27, "HSE06-D3": -0.32, "ωB97M-V": -0.38}], "agreement": {"margin": 0.05, "all methods": {"on_each_member's_sign": {"agree": 3, "disagree": 0}, "on_each_pair's_order": {"agree": 2, "disagree": 0, "too_close_to_tell": 1}}, "rev-vdW-DF2 against r²SCAN+rVV10": {"on_each_member's_sign": {"agree": 3, "disagree": 0}, "on_each_pair's_order": {"agree": 2, "disagree": 0, "too_close_to_tell": 1}, "mean_difference": 0.107, "mean_absolute_difference_as_percent_of_the_mean_size": 29.6, "mean_absolute_difference_in_changes_between_members_as_percent_of_their_mean_size": 30.8}, "RPBE-D3 against r²SCAN+rVV10": {"on_each_member's_sign": {"agree": 3, "disagree": 0}, "on_each_pair's_order": {"agree": 2, "disagree": 0, "too_close_to_tell": 1}, "mean_difference": 0.153, "mean_absolute_difference_as_percent_of_the_mean_size": 42.6, "mean_absolute_difference_in_changes_between_members_as_percent_of_their_mean_size": 23.1}, "HSE06-D3 against r²SCAN+rVV10": {"on_each_member's_sign": {"agree": 3, "disagree": 0}, "on_each_pair's_order": {"agree": 2, "disagree": 0, "too_close_to_tell": 1}, "mean_difference": 0.103, "mean_absolute_difference_as_percent_of_the_mean_size": 28.7, "mean_absolute_difference_in_changes_between_members_as_percent_of_their_mean_size": 15.4}, "ωB97M-V against r²SCAN+rVV10": {"on_each_member's_sign": {"agree": 3, "disagree": 0}, "on_each_pair's_order": {"agree": 2, "disagree": 0, "too_close_to_tell": 1}, "mean_difference": 0.03, "mean_absolute_difference_as_percent_of_the_mean_size": 8.3, "mean_absolute_difference_in_changes_between_members_as_percent_of_their_mean_size": 15.4}}}]}